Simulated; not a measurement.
{"series": "The wires of ZrSi2 (C49) along [100]", "what_changes": "the diameter, and with it the cross-section's shape and any surplus element", "about": "These values are gathered from the members' own records, and the series may have further members that aren't given here. A pair of members is compared in the methods that have both. The methods disagree on it if two put it in opposite orders, each by more than any stated margin, and it's otherwise too close to tell if one is within that margin. Signs are counted likewise. A percentage is null where the mean size is within the margin. Agreement between methods doesn't show that they're right.", "quantities": [{"quantity": "the ballistic conductance per area along [100], in 1/(fΩ m²)", "methods_and_checks": [{"for": ["0.42 nm, of ZrSi2", "0.93 nm, of Zr5Si10"], "about": "Plane-wave DFT in VASP, for perfect, free-standing cuts through the crystal, relaxed in r²SCAN in their shortest repeat, and scaled to each other method's lattice. Sizes are nominal. The ballistic conductance counts the open channels at 300 K, and isn't a resistivity. It hasn't been checked against measurements."}, {"for": ["0.59 nm, of Zr2Si4", "0.83 nm, of Zr4Si8", "1.32 nm, of Zr10Si20"], "about": "Plane-wave DFT in VASP, for perfect, free-standing cuts through the crystal, relaxed in r²SCAN in their shortest repeat, and scaled to each other method's lattice. PBEsol+SOC has spin–orbit coupling. Sizes are nominal. The ballistic conductance counts the open channels at 300 K, and isn't a resistivity. It hasn't been checked against measurements."}], "members": [{"member": "0.42 nm, of ZrSi2", "note": "It has moments in r²SCAN, unlike the bulk in these runs. r²SCAN tends to overestimate a metal's moments, so they may be too large or spurious. In r²SCAN two starts ended in different states of the spins, and this is the lowest that we found. In PBEsol and RPBE two starts ended in different states of the spins. ", "r²SCAN": 0.807, "PBEsol": 1.07, "RPBE": 0.773}, {"member": "0.59 nm, of Zr2Si4", "note": "It has moments in r²SCAN, unlike the bulk in these runs. r²SCAN tends to overestimate a metal's moments, so they may be too large or spurious. PBEsol's state has some spin, which PBEsol+SOC leaves out, so their difference needn't have the size, or even the sign, of spin–orbit coupling's own effect.", "r²SCAN": 0.443, "PBEsol": 0.948, "RPBE": 0.828, "PBEsol+SOC": 1.08}, {"member": "0.83 nm, of Zr4Si8", "note": "An atom moved by 1.5 Å from the ideal cut, so this has partly rebuilt itself, and may no longer have the named faces or the crystal's packing.", "r²SCAN": 0.285, "PBEsol": 0.314, "RPBE": 0.287, "PBEsol+SOC": 0.315}, {"member": "0.93 nm, of Zr5Si10", "note": "An atom moved by 0.8 Å from the ideal cut, so this has partly rebuilt itself, and may no longer have the named faces or the crystal's packing. It has moments in r²SCAN, unlike the bulk in these runs. r²SCAN tends to overestimate a metal's moments, so they may be too large or spurious. Its moments gain only 10 meV, on few k-points, and weren't checked on denser ones, which removed some such gains in other wires. In RPBE the conductance changes by over half within 0.1 eV of the chemical potential, so a small error in the levels would move it much.", "r²SCAN": 0.226, "PBEsol": 0.284, "RPBE": 0.241}, {"member": "1.32 nm, of Zr10Si20", "note": "An atom moved by 1.5 Å from the ideal cut, so this has partly rebuilt itself, and may no longer have the named faces or the crystal's packing.", "r²SCAN": 0.227, "PBEsol": 0.212, "RPBE": 0.214, "PBEsol+SOC": 0.216}], "agreement": {"margin": 0.01, "all methods": {"on_each_member's_sign": {"agree": 5, "disagree": 0}, "on_each_pair's_order": {"agree": 8, "disagree": 1, "too_close_to_tell": 1}}, "PBEsol against r²SCAN": {"on_each_member's_sign": {"agree": 5, "disagree": 0}, "on_each_pair's_order": {"agree": 9, "disagree": 0, "too_close_to_tell": 1}, "mean_difference": 0.168, "mean_absolute_difference_as_percent_of_the_mean_size": 43.8, "mean_absolute_difference_in_changes_between_members_as_percent_of_their_mean_size": 92.5}, "RPBE against r²SCAN": {"on_each_member's_sign": {"agree": 5, "disagree": 0}, "on_each_pair's_order": {"agree": 8, "disagree": 1, "too_close_to_tell": 1}, "mean_difference": 0.071, "mean_absolute_difference_as_percent_of_the_mean_size": 22.6, "mean_absolute_difference_in_changes_between_members_as_percent_of_their_mean_size": 62.8}, "PBEsol+SOC against r²SCAN": {"on_each_member's_sign": {"agree": 3, "disagree": 0}, "on_each_pair's_order": {"agree": 3, "disagree": 0}, "mean_difference": 0.219, "mean_absolute_difference_as_percent_of_the_mean_size": 71.0, "mean_absolute_difference_in_changes_between_members_as_percent_of_their_mean_size": 300.0}}}, {"quantity": "the excess energy over the bulk and any surplus element, for the nominal surface, in J/m²", "methods_and_checks": [{"for": ["0.42 nm, of ZrSi2", "0.93 nm, of Zr5Si10"], "about": "Plane-wave DFT in VASP, for perfect, free-standing cuts through the crystal, relaxed in r²SCAN in their shortest repeat, and scaled to each other method's lattice. Sizes are nominal. The ballistic conductance counts the open channels at 300 K, and isn't a resistivity. It hasn't been checked against measurements."}, {"for": ["0.59 nm, of Zr2Si4", "0.83 nm, of Zr4Si8", "1.32 nm, of Zr10Si20"], "about": "Plane-wave DFT in VASP, for perfect, free-standing cuts through the crystal, relaxed in r²SCAN in their shortest repeat, and scaled to each other method's lattice. PBEsol+SOC has spin–orbit coupling. Sizes are nominal. The ballistic conductance counts the open channels at 300 K, and isn't a resistivity. It hasn't been checked against measurements."}], "members": [{"member": "0.42 nm, of ZrSi2", "note": "It has moments in r²SCAN, unlike the bulk in these runs. r²SCAN tends to overestimate a metal's moments, so they may be too large or spurious. In r²SCAN two starts ended in different states of the spins, and this is the lowest that we found. In PBEsol and RPBE two starts ended in different states of the spins. ", "r²SCAN": 2.18, "PBEsol": 2.39, "RPBE": 1.92}, {"member": "0.59 nm, of Zr2Si4", "note": "It has moments in r²SCAN, unlike the bulk in these runs. r²SCAN tends to overestimate a metal's moments, so they may be too large or spurious. PBEsol's state has some spin, which PBEsol+SOC leaves out, so their difference needn't have the size, or even the sign, of spin–orbit coupling's own effect.", "r²SCAN": 2.1, "PBEsol": 2.23, "RPBE": 1.82}, {"member": "0.83 nm, of Zr4Si8", "note": "An atom moved by 1.5 Å from the ideal cut, so this has partly rebuilt itself, and may no longer have the named faces or the crystal's packing.", "r²SCAN": 1.82, "PBEsol": 2.01, "RPBE": 1.56}, {"member": "0.93 nm, of Zr5Si10", "note": "An atom moved by 0.8 Å from the ideal cut, so this has partly rebuilt itself, and may no longer have the named faces or the crystal's packing. It has moments in r²SCAN, unlike the bulk in these runs. r²SCAN tends to overestimate a metal's moments, so they may be too large or spurious. Its moments gain only 10 meV, on few k-points, and weren't checked on denser ones, which removed some such gains in other wires. In RPBE the conductance changes by over half within 0.1 eV of the chemical potential, so a small error in the levels would move it much.", "r²SCAN": 1.82, "PBEsol": 1.98, "RPBE": 1.57}, {"member": "1.32 nm, of Zr10Si20", "note": "An atom moved by 1.5 Å from the ideal cut, so this has partly rebuilt itself, and may no longer have the named faces or the crystal's packing.", "r²SCAN": 1.74, "PBEsol": 1.9, "RPBE": 1.49}], "agreement": {"margin": 0.03, "all methods": {"on_each_member's_sign": {"agree": 5, "disagree": 0}, "on_each_pair's_order": {"agree": 9, "disagree": 0, "too_close_to_tell": 1}}, "PBEsol against r²SCAN": {"on_each_member's_sign": {"agree": 5, "disagree": 0}, "on_each_pair's_order": {"agree": 9, "disagree": 0, "too_close_to_tell": 1}, "mean_difference": 0.17, "mean_absolute_difference_as_percent_of_the_mean_size": 8.8, "mean_absolute_difference_in_changes_between_members_as_percent_of_their_mean_size": 16.4}, "RPBE against r²SCAN": {"on_each_member's_sign": {"agree": 5, "disagree": 0}, "on_each_pair's_order": {"agree": 9, "disagree": 0, "too_close_to_tell": 1}, "mean_difference": -0.26, "mean_absolute_difference_as_percent_of_the_mean_size": 13.5, "mean_absolute_difference_in_changes_between_members_as_percent_of_their_mean_size": 6.0}}}]}